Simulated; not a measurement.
{"formula": "V6InGa", "space_group": "Pm-3", "property": "Bader charges", "method": {"name": "r²SCAN, with Bader's analysis of the density", "program": "our DFT code", "known_error": "In our tests on over 100 crystals, our DFT code's and VASP's mean charges of an element differed by 0.01 e in the median, and by about 0.3 e at most, in perchlorates, where our DFT code's match a calculation with all the electrons."}, "notes": ["A Bader charge is not an oxidation state: in a salt it's usually smaller, and in an alloy it also counts how the atoms share the space.", "Our own script averages the atoms' charges, and gives any maximum of the density on a bond between two like atoms of a non-metal or metalloid to those atoms.", "Electrons between the atoms, as in an electride, count as an atom's unless the density has a maximum there.", "The remaining notes are on the crystal's structure and ground state.", "r²SCAN can give a metal moments that are too large, or that the real one lacks, and can choose the wrong order."], "caution": "The crystal's structure or ground state is in some doubt; see the notes after the results.", "values": {"mean_charges_e": {"V": 0.39, "In": -1.17, "Ga": -1.15}, "mean_basin_volumes_Å3": {"V": 13.3, "In": 21.3, "Ga": 18.8}}, "structure": {"cell": {"a": 4.932}, "sites": [["V", "6f", 0.2573, 0, 0.5], ["In", "1a", 0, 0, 0], ["Ga", "1b", 0.5, 0.5, 0.5]], "relaxed_in": "r²SCAN", "starting_structure": "a guess, made by putting other elements into another crystal's structure, and relaxing or resizing it with learned potentials"}, "ground_state": {"method": "r²SCAN", "program": "our DFT code", "energy_above_hull_meV_per_atom": 65, "magnetic_order": "antiferromagnetic"}, "notes_on_the_results": {"notes": ["The remaining notes are on the crystal's structure and ground state.", "In its magnetic order, a distortion strains the crystal by up to 0.9% and shifts atoms by up to 0.05 Å, which is averaged out in the structure that is given."]}, "run_times": {"this_property": ["Our DFT code, r²SCAN single point with Bader charges (8 atoms, 686 k-points, spin-polarised): 70 s on 16 vCPUs (Intel Xeon)."]}}